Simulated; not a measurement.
{"formula": "Ra3SeO6", "space_group": "R-3", "property": "effective masses", "method": {"name": "r²SCAN without spin–orbit coupling or phonons, as the bare bands' conductivity masses, averaged over each edge's carriers at 300 K", "program": "The DFT code and BoltzTraP2 26.3.1"}, "notes": ["A carrier's mass is the harmonic mean over directions.", "The distance to the next band is the least at one k-point, among the states within 0.1 eV of the edge.", "Spin–orbit coupling on its heavy atoms can change the masses markedly.", "Coordinates of k are in the reciprocal axes of the conventional cell.", "The remaining notes are on the crystal's structure and ground state.", "Nearly all the compounds of Ra from which the hull is built are copies of like elements' compounds, so a missing competing phase is likelier than usual.", "The gap in r²SCAN is typically 20 to 30% too narrow, by our tests."], "caution": "Some of these results are doubtful; see the notes after them.", "values": {"electron_mass_mₑ": 0.39, "electron_masses_by_direction_mₑ": {"in the ab plane": 0.38, "along c": 0.4}, "electron_density_of_states_mass_mₑ": 0.38, "effective_density_of_conduction_states_at_300_K_per_cm3": 5.8e+18, "conduction_bottom_at": "Γ", "distance_to_the_next_conduction_band_eV": 1.76, "hole_mass_mₑ": 7.7, "hole_masses_by_direction_mₑ": {"in the ab plane": 8.3, "along c": 6.7}, "hole_density_of_states_mass_mₑ": 26, "effective_density_of_valence_states_at_300_K_per_cm3": 3.3e+21, "valence_top_at": "zone-boundary point k = (0, 0.5, 1)", "distance_to_the_next_valence_band_eV": 0.0}, "structure": {"cell": {"a": 6.229, "c": 15.089}, "sites": [["Ra", "3a", 0, 0, 0], ["Ra", "6c", 0, 0, 0.2512], ["Se", "3b", 0, 0, 0.5], ["O", "18f", 0.0593, 0.5042, 0.2364]], "relaxed_in": "r²SCAN", "starting_structure": "a guess, made by putting other elements into another crystal's structure, with its cell estimated from like compounds, by learned potentials and a fit to DFT's volumes"}, "ground_state": {"method": "r²SCAN", "program": "dft", "energy_above_hull_meV_per_atom": 11, "magnetic_order": "none"}, "notes_on_the_results": {"on_the_method": {"known_error": "We have no test on bands as narrow as its holes', whose masses depend strongly on the functional, and whose real carriers often hop as small polarons, while in our tests the electrons' masses of 12 semiconductors were 8% off HSE06's."}}, "run_times": {"this_property": ["r²SCAN single point with band energies, 3 runs (10 atoms, 4×4×4 k-mesh): from 15 s (bands at 1 k-point) to 27 s (bands at 60 k-points) on 4 vCPUs (Intel Xeon), summing to 64 s.", "r²SCAN single point with band energies, 4 runs (10 atoms, 4×4×4 k-mesh): from 17 s (bands at 270 k-points) to 19 s (bands at 296 k-points) on 16 vCPUs (Intel Xeon), summing to 70 s.", "BoltzTraP2, band interpolation and Boltzmann transport (10 atoms, 4 bands, 660 irreducible k-points): 35 s on 4 vCPUs (AMD EPYC).", "Together these used 25 vCPU-minutes."]}}